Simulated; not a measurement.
{"series": "Pairs of an interstitial H with a defect on a site of As in zinc-blende AlAs, at the charge +2", "what_changes": "the partner", "about": "These values are gathered from the members' own records, and the series may have further members that aren't given here. A pair of members is compared in the methods that have both. The methods disagree on it if two put it in opposite orders, each by more than any stated margin, and it's otherwise too close to tell if one is within that margin. Signs are counted likewise. A percentage is null where the mean size is within the margin. Agreement between methods doesn't show that they're right.", "quantities": [{"quantity": "the relaxation volume with the Fermi level tied to the conduction band's edge, in Å³", "methods_and_checks": ["Plane-wave PAW DFT, from supercells' stresses, with each method on its own lattice. Against measurements, and as a share of their mean size, HSE06 missed the volumes of 12 dopants in Si, Ge, GaAs and diamond by 20% on average, the pressure shifts of 16 levels in Si, Ge, GaAs and InP by 19%, and the traceless dipoles of 6 defects in Si and diamond by 26%, with every clear sign right. Most of those levels' shifts are largely the band's own. No other host was checked, and so no oxide or nitride."], "members": [{"member": "O on a site of As", "HSE06": -2.9, "DD-r²SCAN": -2.6, "r²SCAN": -2.8}, {"member": "a vacancy of As", "HSE06": 1.7, "DD-r²SCAN": 1.9, "r²SCAN": 1.6}], "agreement": {"margin": 0.7, "all methods": {"on_each_member's_sign": {"agree": 2, "disagree": 0}, "on_each_pair's_order": {"agree": 1, "disagree": 0}}, "DD-r²SCAN against HSE06": {"on_each_member's_sign": {"agree": 2, "disagree": 0}, "on_each_pair's_order": {"agree": 1, "disagree": 0}, "mean_difference": 0.25, "mean_absolute_difference_as_percent_of_the_mean_size": 10.9, "mean_absolute_difference_in_changes_between_members_as_percent_of_their_mean_size": 2.2}, "r²SCAN against HSE06": {"on_each_member's_sign": {"agree": 2, "disagree": 0}, "on_each_pair's_order": {"agree": 1, "disagree": 0}, "mean_difference": 0.0, "mean_absolute_difference_as_percent_of_the_mean_size": 4.3, "mean_absolute_difference_in_changes_between_members_as_percent_of_their_mean_size": 4.3}}}]}